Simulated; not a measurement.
{"step": "Al(N(CH3)2)2* → Al(N(CH3)2)* + N(CH3)2*", "face": "η₂-CuAl(001)", "method": "r²SCAN+rVV10 single points in two plane-wave PAW programs, our DFT code and VASP 6.6.1 (at 600 eV, mostly on its GW or hard potentials, with real-space projectors and from a rough start in RPBE), on a saddle and the minima on its two sides, as rev-vdW-DF2 made them from a learned potential's path. They share the slab of 115 atoms, the k-mesh and the smearing. Both values are without spin, so that they can be compared. rev-vdW-DF2 found no moment at the saddle, though r²SCAN may have a lower, magnetic state. The minima needn't be the lowest states of the reactants and products, and a star marks what is adsorbed. This tests the programs, and says nothing of the functional's own error.", "bonded": {"before": "Al to 3 Al and 2 Cu; N to 1 Al (×2)", "top": "Al to 3 Al and 2 Cu; N to 1 Al (×2)", "after": "Al to 3 Al and 2 Cu; N to 1 Al and 1 Cu; N to 1 Al"}, "top_above_the_minimum_before_it_eV": {"our DFT code": 1.43, "VASP": 1.435, "difference": "0.005 eV, 0.3% of their mean size"}, "top_above_the_minimum_after_it_eV": {"our DFT code": 0.098, "VASP": 0.098, "difference": "0.000 eV, of values near zero"}, "run_times": ["r²SCAN+rVV10 single point on a slab in our DFT code, with a search for lower electronic states, 3 runs (134 atoms): 271 to 382 s each on 16 vCPUs (AMD EPYC, Intel Xeon)."]}